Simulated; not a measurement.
{"property": "migration barrier, by several methods", "host": "Si", "host_structure": "diamond-cubic", "defect": "interstitial Co", "charge": 1, "unpaired_electrons": 2, "definition": "The highest point of the lowest path that was found on which the guest can travel without end in at least one direction, counted from the defect's lowest form (a form is a relaxed local minimum), at a fixed charge and spin. As for diffusion in equilibrium, the path needn't pass through that form, though a guest that starts there has to get out of it first. The guest may take a host atom's site while that atom stays beside it (within 3.3 Å for the lowest form, unless the path has a lower one, and about 4.7 Å on the way, or 0.3 Å more in the larger cell). It leaves out the energy to form the defect, and any trapping at others. That path is r²SCAN's, for travel in all three dimensions. A rough first look in r²SCAN tried the charges +2, +1 and 0, and set aside +2, for which it had no lowest form that held its carriers. This one was taken as the lowest of the rest over part of the gap. It needn't be the stable one at a given Fermi level.", "in_every_method": "The structures are r²SCAN's, in fixed supercells on the host's r²SCAN lattice, and the other methods' values are at those. A method shares the doubts of those that it builds on. There is no zero-point, thermal or spin–orbit term, and the two functionals have no added dispersion term. The number of unpaired electrons is held. A charged cell has a uniform background, and no correction, which would nearly cancel in a barrier.", "check_against_measurements": "The measured barriers were of guests and vacancies, mostly in silicon, all under 2.1 eV, and none of a halogen. RPA+ and CCSD(T) came no nearer than r²SCAN. The search can miss a lower form or path, which no later method would mend, and a measured barrier can include trapping or be along a harder direction.", "methods": [{"method": "r²SCAN", "program": "dft", "how": "Plane-wave PAW DFT, on the host's r²SCAN lattice, with the supercell fixed and all atoms free. Forms were relaxed from many starts and joined by climbing-image elastic bands, in r²SCAN at 420 eV, in 64 sites with 2×2×2 k-points. The search then went on from its low forms and hops in 216 sites with one mean-value k-point. In all it took 65 relaxations and 27 bands in r²SCAN. r²SCAN's barrier is from single points on the deciding structures, at 520 eV with 2×2×2 k-points. Those runs were made earlier, and aren't among the times below.", "known_error": "It missed 20 measured barriers in covalent semiconductors by 0.11 eV on average (at worst 0.75 too low).", "barrier_eV": 0.63}, {"method": "HSE06", "program": "dft", "how": "r²SCAN's value, plus the change from r²SCAN to HSE06 in self-consistent single points, in 64 sites at 520 eV with 2×2×2 k-points.", "known_error": "It missed 20 measured barriers in covalent semiconductors by 0.14 eV on average (at worst 0.76 too low).", "barrier_eV": 0.7}, {"method": "RPA+ on r²SCAN's orbitals", "program": "dft", "how": "r²SCAN's value, plus the change from r²SCAN to exact exchange with random-phase correlation and a local short-range correction, evaluated once on r²SCAN's orbitals. That is for the whole cell of 64 sites at 500 eV, without the cores' correlation, at the one k-point (½, ½, 0).", "known_error": "It missed 19 measured barriers in covalent semiconductors by 0.11 eV on average (at worst 0.78 too low). Another k-point moved its change by up to 0.24 eV in a test with a small gap, and by 0.03 or less in four others.", "barrier_eV": 0.63, "each_run_with_its_scf": ["8.1 minutes on 32 vCPUs, with 17 GiB", "8.0 minutes on 32 vCPUs, with 17 GiB"]}, {"method": "RPA+ on HSE06's orbitals", "program": "dft", "how": "HSE06's value, plus the change from HSE06 to exact exchange with random-phase correlation and a local short-range correction, evaluated once on HSE06's orbitals. That is for the whole cell of 64 sites at 500 eV, without the cores' correlation, at the one k-point (½, ½, 0).", "known_error": "It missed 20 measured barriers in covalent semiconductors by 0.11 eV on average (at worst 0.77 too low). Other k-points moved its change by up to 0.05 eV in five hops in Si and Ge.", "barrier_eV": 0.66, "each_run_with_its_scf": ["9.9 minutes on 32 vCPUs, with 24 GiB", "11.3 minutes on 32 vCPUs, with 24 GiB"]}, {"method": "CCSD(T) embedded in RPA+", "program": "dft", "how": "The value in RPA+ on HSE06's orbitals, plus the change when coupled cluster with singles, doubles and perturbative triples replaces it for 60 electrons on and around 1 Co and 7 Si, in the same cell and at the same k-point. It keeps about 8 to 11 virtual natural orbitals for each occupied one, with an MP2 correction for more. The rest of the crystal stays in RPA+.", "known_error": "It missed 20 measured barriers in covalent semiconductors by 0.11 eV on average (at worst 0.73 too low). A larger region or more virtual orbitals moved it by up to 0.03 eV in five simple closed-shell hops.", "doubts": ["Some of these results are doubtful; see the notes after them."], "barrier_eV": 0.62, "each_run_with_its_scf_and_rpa": ["81.0 minutes on 60 vCPUs, with 92 GiB", "46.9 minutes on 60 vCPUs, with 93 GiB"], "notes_on_the_results": {"doubts": ["The program warned of embedding_open_shell_cut, as given below."]}}], "warnings_in_those_runs": {"correlation_precision": "With these settings, the correlated method runs partly below double precision.", "embedding_open_shell_cut": "Energy differences, such as spin gaps, can be wrong by several tenths of an eV."}, "structures": {"about": "r²SCAN's places in the smaller cell, in Å, of the atoms near the change, at the minimum and then at the saddle, where like atoms are paired by nearness. The saddle needn't lie beside the minimum, so the arrows needn't show a single hop, and an atom's periodic image may be nearer to the guest than the place that is shown. A star marks CCSD(T)'s region.", "unit_cell_ang": [[5.444, 0.0, 0.0], [0.0, 5.444, 0.0], [0.0, 0.0, 5.444]], "supercell_ang": [[0.0, -10.888, 0.0], [-10.888, 0.0, 0.0], [0.0, 0.0, -10.888]], "atoms": ["Co* 0.00 0.00 0.00 → 0.43 -0.34 -0.48", "Si* 1.39 1.40 -1.39 → 1.47 1.50 -1.38", "Si* 0.00 0.00 -2.73 → 0.02 0.01 -2.74", "Si* -1.39 -1.39 -1.39 → -1.46 -1.42 -1.34", "Si* 1.39 -1.39 1.39 → 1.36 -1.37 1.41", "Si* -1.39 1.39 1.39 → -1.35 1.33 1.35", "Si* 2.73 0.00 0.00 → 2.78 0.05 -0.02", "Si* 0.00 -2.73 0.00 → -0.04 -2.78 0.00", "Si 0.00 0.00 2.73 → -0.01 0.00 2.75", "Si 0.00 2.73 0.00 → 0.01 2.74 0.00", "Si -2.73 0.00 0.00 → -2.77 -0.01 0.02"]}, "run_times": ["r²SCAN single point, in the DFT code, 2 runs (65 atoms): 26 to 46 s each on 16 vCPUs (AMD EPYC).", "HSE06 single point, in the DFT code, 2 runs (65 atoms): 188 to 399 s each on 16 vCPUs (AMD EPYC).", "RPA+ single point on r²SCAN's orbitals, in the DFT code, 2 runs (65 atoms): 481 to 485 s each on 32 vCPUs (AMD EPYC).", "RPA+ single point on HSE06's orbitals, in the DFT code, 2 runs (65 atoms): 596 to 680 s each on 32 vCPUs (AMD EPYC).", "CCSD(T) within RPA+ single point on HSE06's orbitals, in the DFT code, 2 runs (65 atoms): 2,813 to 4,861 s each on 60 vCPUs (AMD EPYC, Intel Xeon)."]}